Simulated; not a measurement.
{"material": "P6₃/mmc Ti₂AlC(0001) on Ia-3 Dy₂O₃(110)", "family": "metals on semiconductors and insulators", "design": {"substrate": "Dy2O3", "film": "Ti2AlC", "fit": 1}, "method": "One abrupt interface between two stoichiometric slabs in vacuum, at 0 K, with the film strained to the substrate. Indices are on the axes of each space group's standard setting. Each crystal was relaxed beforehand in r²SCAN+rVV10 in VASP. The learned potential PET-MAD ranked its faces and endings, and with D3 chose the arrangement, and but for magnetic metals and some other magnets set the film's thinning and inner displacements and each slab's far face, which DFT holds as they are. r²SCAN+rVV10 in our DFT code (PAW, 480 eV, dipole correction) relaxed up to 6 Å on each side of the interface, and the same atoms of each slab alone, for up to three pairs of endings. The values are those of the pair with the highest work of separation less the cost of its two cuts, which is the potential's less what the bare slabs gain in DFT. Band edges are those of the unstrained bulk crystals in HSE06, plus any spin–orbit shift from r²SCAN in VASP, lined up by the atoms' potentials in each slab's middle, and followed to the interface along any field there.", "check_against_measurements": {"summary": "The barriers were compared with published measurements on 249 pairs, whatever face was measured and with a pair's two barriers related by its measured gap, and were 0.45 eV off for electrons and 0.53 for holes (root mean square), with the largest misses on wide gaps. Their differences between two substrates under one metal beat predicting none, though for electrons only narrowly without the gaps of over 5 eV, but those between two metals on one substrate didn't: they were 0.44 eV off against 0.38, though 70% of those measured at 0.2 eV or more had the right sign. The works were compared with those of 62 pairs, mostly from liquid drops on ceramics or glass and then raised by 28% (the median by which the solid metals' calculated surface energies exceed their liquids' measured surface tensions), and were 0.76 J/m² too high on average, most of all on nitrides, SiC and diamond, and their differences were worse than predicting none (1.04 against 0.54 J/m²). The dipole is unchecked. Where two metals' barriers were calculated to differ by 0.65 eV or more, the measured difference was typically a third of that, so a ranking of metals is the calculation's, and may not hold in real contacts. The 25 electron barriers that were calculated at 0.6 eV or less, with 1.5 eV or more for holes, were 0.5 eV too low on average. About a fifth of the library was added after this comparison: most of its magnets, ordered alloys and semimetals, every crystal of over 24 atoms, and those with Pr, Nd or a noble gas. Eleven electron barriers with those metals, seven of them Cr's, were then 0.77 eV off, or 0.43 without Cr on BN, which was 2.2 eV too low. Three more were stopped unfinished.", "properties": {"electron barrier": {"bar": "missed, with an error in a change of substrate of 0.63 eV, against a bar of 0.40 and 1.31 for predicting no change", "least_change_taken_as_resolved": "0.65 eV"}, "hole barrier": {"bar": "missed, with an error in a change of substrate of 0.80 eV, against a bar of 0.40 and 1.71 for predicting no change", "least_change_taken_as_resolved": "0.8 eV"}}, "failed": {"a barrier's change between two metals on one substrate": "an error of 0.44 eV, against a bar of 0.40 and 0.38 for predicting no change", "work of separation": "an error in a change of 1.04 J/m², against a bar of 0.45 and 0.54 for predicting no change"}}, "known_limit": "Against measurements of liquid metals on crystals with a gap, this method's works of separation did worse than predicting no change. They are those of ideal, clean faces, and can be many times the measured ones, above all on diamond, SiC and nitrides. Where our DFT code holds a lanthanide's 4f shell in the core, it uses pslibrary's PAW files with an added f projector. That projector was set by agreement with VASP, so a repeat in VASP isn't wholly independent.", "warnings": ["The 4f electrons of Dy are held in the core, as for a trivalent atom, by pslibrary's PAW files with an added f projector that was set by agreement with VASP.", "Only those faces of Dy₂O₃ that have small cells were tried, so it may have one of lower energy.", "Nothing tests how far the two crystals would react in time, or whether this interface could be grown. Other faces, endings or oxygen contents can give very different values."], "caution": "Some of these results are doubtful; see the notes after them.", "substrate": {"formula": "Dy2O3", "space_group": "Ia-3", "lattice_lengths_A": [10.57, 10.57, 10.57], "face": "(110)", "cells_in_the_ending": 1, "outer_planes_before_relaxing": "Dy₃O₃, DyO₃ at 0.4 Å, DyO₃ at 1.9 Å, Dy₃O₂ at 2.2 Å", "on_the_relaxed_bare_face": "each element's outermost atom lies at a depth of 0.0 Å for O and 0.0 Å for Dy", "hse06_gap_eV": 5.49, "r2scan_rvv10_gap_without_spin_orbit_coupling_eV": 4.43, "spin_orbit_coupling_included": true, "bare_ionisation_energy_eV": 5.86, "bare_electron_affinity_eV": 0.37}, "film": {"formula": "Ti2AlC", "space_group": "P6_3/mmc", "lattice_lengths_A": [3.052, 3.052, 13.682], "face": "(0001)", "cells_in_the_ending": 1, "outer_planes_before_relaxing": "Ti, C at 1.1 Å, Ti at 2.3 Å", "on_the_relaxed_bare_face": "each element's outermost atom lies at a depth of 0.0 Å for Ti, 1.1 Å for C and 4.6 Å for Al", "note": "The lattice lengths are the unstrained crystal's, and the bare levels the strained film's.", "bare_work_function_eV": 4.81}, "fit": "20 cells of Ti₂AlC(0001) on 2 of Dy₂O₃(110), with [10-10] along [001], in 158.0 Å² and 360 atoms; the film is strained by +0.0% and −2.0% in the plane and +0.6% along its normal", "values": {"electron_barrier_eV": 1.09, "hole_barrier_eV": 4.4, "work_of_separation_J_per_m2": 1.82, "shortest_distance_across_A": 2.01, "interface_dipole_eV": 3.35}, "standard_errors": {}, "definitions": {"electron_barrier_eV": "The substrate's conduction edge less the Fermi level.", "hole_barrier_eV": "The Fermi level less the substrate's valence edge.", "work_of_separation_J_per_m2": "The energy to part the interface into two relaxed slabs, with the film still strained.", "shortest_distance_across_A": "The shortest distance between an atom of the substrate and one of the film.", "interface_dipole_eV": "How far joining raises the film's levels against the substrate's, from where a common vacuum level puts them."}, "search": ["the learned potential PET-MAD, with D3's dispersion, relaxed 64 placings of 4 pairs of endings, and has a work of separation of 2.15 J/m² for this one", "Dy₂O₃ ends, before relaxing and in one cell of its face, in Dy₃O₃, DyO₃ at 0.4 Å, DyO₃ at 1.9 Å, Dy₃O₂ at 2.2 Å", "Ti₂AlC ends, before relaxing and in one cell of its face, in Ti, C at 1.1 Å, Ti at 2.3 Å", "the potential has no spin, and was given Y in place of Dy"], "other_endings": ["in the same DFT with Dy₂O₃ ending in DyO₃, Dy₃O₂ at 0.4 Å, O at 0.6 Å, Dy₃O₃ at 2.1 Å, which ranks 0.10 J/m² behind: electron barrier 0.86 eV, hole barrier 4.63 eV, dipole +3.38 eV and work of separation 1.72 J/m², with a bare ionisation energy of 6.06 eV for Dy₂O₃ and Ti–O nearest across (its joined cell's furthest atom, of O, moved 1.50 Å; less sure, for a field in a slab and a rearranged joined cell)", "in the same DFT with Ti₂AlC ending in Al, Ti at 2.3 Å, which ranks 0.71 J/m² behind: electron barrier 1.27 eV, hole barrier 4.22 eV, dipole +2.63 eV and work of separation 1.12 J/m², with a bare work function of 4.27 eV for Ti₂AlC and Al–O nearest across (its joined cell's furthest atom, of Al, moved 0.95 Å)"], "bonding": "shortest distance across 2.01 Å (Ti–O, the film's atom first); contacts within 1.17 times their covalent radii and 0.7 Å of both atoms' shortest: Ti–O 15.8 per nm² at 2.01–2.64 Å, Ti–Dy 1.9 per nm² at 2.86–3.40 Å", "structure": {"cell_A": [[6.102, 8.63, 0.0], [-12.205, 8.63, 0.0], [0.0, 0.0, 44.8]], "symbols": "O Dy O O Dy Dy O O Dy O Dy O O O Dy Dy O O O Dy O Dy O O Dy Dy O O Dy O Dy O O O Dy Dy O O O Dy O Dy O O Dy Dy O O Dy O Dy O O O Dy Dy O O O Dy O Dy O O Dy Dy O O Dy O Dy O O O Dy Dy O O O Dy O Dy O O Dy Dy O O Dy O Dy O O O Dy Dy O O O Dy O Dy O O Dy Dy O O Dy O Dy O O O Dy Dy O O O Dy O Dy O O Dy Dy O O Dy O Dy O O O Dy Dy O O O Dy O Dy O O Dy Dy O O Dy O Dy O O O Dy Dy O O O Dy O Dy O O Dy Dy O O Dy O Dy O O O Dy Dy O O O Dy O Dy O O Dy Dy O O Dy O Dy O O O Dy Dy O O O Dy Al Ti C Ti Al Ti C Ti Al Ti C Ti Al Ti C Ti Al Ti C Ti Al Ti C Ti Al Ti C Ti Al Ti C Ti Al Ti C Ti Al Ti C Ti Al Ti C Ti Al Ti C Ti Al Ti C Ti Al Ti C Ti Al Ti C Ti Al Ti C Ti Al Ti C Ti Al Ti C Ti Al Ti C Ti Al Ti C Ti Al Ti C Ti Al Ti C Ti Al Ti C Ti Al Ti C Ti Al Ti C Ti Al Ti C Ti Al Ti C Ti Al Ti C Ti Al Ti C Ti Al Ti C Ti Al Ti C Ti Al Ti C Ti Al Ti C Ti Al Ti C Ti Al Ti C Ti Al Ti C Ti Al Ti C Ti Al Ti C Ti Al Ti C Ti Al Ti C Ti", "substrate_atoms": 200, "positions_from_the_learned_potential_A": [[0.85, 4.25, 7.02], [-7.9, 8.84, 7.21], [-8.38, 10.96, 7.09], [-5.56, 14.55, 7.24], [1.54, 2.22, 7.39], [4.6, 6.52, 7.42], [2.44, 6.97, 7.28], [-3.71, 10.58, 7.59], [-1.24, 4.16, 7.57], [-9.94, 8.65, 7.63], [1.72, 5.34, 8.74], [5.24, 7.82, 8.97], [-6.96, 9.44, 9.03], [-8.17, 13.85, 9.01], [-7.8, 11.62, 9.13], [-1.71, 7.25, 9.05], [-5.61, 12.01, 9.27], [2.08, 3.1, 9.31], [-0.47, 5.39, 9.27], [-4.74, 9.89, 9.38], [-0.73, 8.53, 10.69], [4.37, 6.62, 10.81], [2.05, 6.43, 10.76], [-0.46, 2.31, 10.95], [-1.51, 4.32, 11.02], [-7.63, 8.63, 11.04], [-5.63, 14.96, 11.09], [-8.16, 10.84, 11.25], [-10.47, 10.65, 11.25], [-5.36, 8.7, 11.35], [-1.33, 7.41, 12.65], [-5.63, 11.86, 12.73], [-8.16, 14.2, 12.74], [-0.47, 5.25, 12.81], [1.72, 5.67, 12.89], [-4.38, 9.99, 12.89], [2.05, 3.46, 12.97], [0.85, 7.83, 13.05], [-11.35, 9.44, 13.06], [-7.82, 12.01, 13.13], [3.9, 8.62, 14.44], [-4.77, 13.08, 14.52], [-2.32, 6.71, 14.53], [-8.43, 10.47, 14.67], [4.58, 6.47, 14.76], [1.53, 2.16, 14.76], [-0.73, 2.48, 14.85], [2.32, 6.24, 14.99], [1.72, 8.49, 15.0], [-6.95, 12.95, 15.08], [-4.38, 9.57, 16.39], [2.2, 3.51, 16.46], [-0.85, 5.11, 16.47], [-11.21, 9.49, 16.55], [-1.72, 7.27, 16.63], [-7.82, 11.59, 16.63], [0.47, 7.7, 16.7], [5.11, 7.37, 16.78], [-6.58, 9.72, 16.79], [1.33, 5.53, 16.87], [-6.83, 12.86, 18.18], [1.33, 2.3, 18.26], [-4.05, 10.74, 18.27], [2.58, 6.61, 18.41], [-7.63, 8.63, 18.5], [-1.53, 4.32, 18.5], [-8.68, 10.65, 18.58], [-2.05, 6.52, 18.73], [-7.43, 14.96, 18.74], [0.73, 4.4, 18.82], [-7.42, 11.75, 20.11], [0.52, 7.53, 20.25], [-11.24, 9.89, 20.24], [-6.59, 9.59, 20.32], [-4.4, 10.02, 20.35], [1.73, 5.63, 20.35], [5.13, 7.71, 20.55], [-5.19, 12.19, 20.64], [-8.32, 13.76, 20.54], [-1.72, 7.72, 20.53], [0.74, 4.43, 22.06], [-7.84, 8.8, 22.01], [-8.54, 11.0, 21.92], [-5.22, 14.78, 22.26], [1.47, 2.17, 22.28], [-7.56, 15.04, 22.28], [2.41, 6.78, 22.4], [-3.82, 10.57, 22.54], [-1.42, 4.16, 22.52], [-10.02, 8.68, 22.5], [1.6, 5.36, 23.9], [5.24, 7.6, 24.06], [-7.01, 9.64, 24.03], [-8.34, 13.83, 25.0], [-7.86, 11.67, 23.89], [-1.62, 7.45, 23.93], [-5.74, 12.24, 24.96], [2.11, 3.16, 24.27], [-0.71, 5.6, 24.8], [-4.83, 9.36, 24.0], [-2.2, 12.88, 7.02], [1.26, 8.84, 7.21], [0.77, 10.96, 7.09], [-2.51, 5.92, 7.24], [-1.51, 10.85, 7.39], [-4.55, 6.52, 7.42], [-6.71, 6.97, 7.28], [-0.66, 1.95, 7.59], [-4.29, 12.79, 7.57], [-0.79, 8.65, 7.63], [-7.43, 5.34, 8.74], [-3.91, 7.82, 8.97], [2.19, 9.44, 9.03], [-5.12, 5.22, 9.01], [1.35, 11.62, 9.13], [-4.76, 15.88, 9.05], [-2.56, 3.38, 9.27], [-0.97, 11.73, 9.31], [-3.52, 14.02, 9.27], [-1.69, 1.25, 9.38], [-9.89, 8.53, 10.69], [-4.78, 6.62, 10.81], [-7.1, 6.43, 10.76], [-3.51, 10.94, 10.95], [-4.56, 12.95, 11.02], [1.52, 8.63, 11.04], [-2.58, 6.33, 11.09], [1.0, 10.84, 11.25], [-1.32, 10.65, 11.25], [3.79, 8.7, 11.35], [-10.48, 7.41, 12.65], [-2.58, 3.23, 12.73], [-5.11, 5.57, 12.74], [-3.53, 13.88, 12.81], [-7.43, 5.67, 12.89], [-1.33, 1.36, 12.89], [-1.0, 12.09, 12.97], [-8.3, 7.83, 13.05], [-2.2, 9.44, 13.06], [-4.77, 3.38, 13.13], [-5.25, 8.62, 14.44], [-1.72, 4.45, 14.52], [-5.38, 15.34, 14.53], [0.73, 10.47, 14.67], [-4.58, 6.47, 14.76], [-1.53, 10.79, 14.76], [-3.78, 11.11, 14.85], [-6.83, 6.24, 14.99], [-7.43, 8.49, 15.0], [-3.9, 4.32, 15.08], [-1.33, 0.94, 16.39], [-0.85, 12.14, 16.46], [-3.9, 13.74, 16.47], [-2.05, 9.49, 16.55], [-4.77, 15.9, 16.63], [1.33, 11.59, 16.63], [-8.68, 7.7, 16.7], [-4.05, 7.37, 16.78], [2.58, 9.72, 16.79], [-1.72, 14.16, 16.87], [-3.78, 4.23, 18.18], [-1.72, 10.93, 18.26], [-1.0, 2.11, 18.27], [-6.58, 6.61, 18.41], [1.53, 8.63, 18.5], [-4.58, 12.95, 18.5], [0.47, 10.65, 18.58], [-5.11, 15.15, 18.73], [-4.38, 6.33, 18.74], [-2.32, 13.03, 18.82], [1.71, 11.73, 20.07], [-8.66, 7.54, 20.23], [-2.07, 9.95, 20.31], [2.57, 9.57, 20.26], [-1.33, 1.33, 20.33], [-7.47, 5.66, 20.34], [-4.02, 7.78, 20.44], [-2.22, 3.53, 20.57], [-5.26, 5.12, 20.57], [-10.85, 7.69, 20.57], [-2.22, 12.92, 22.07], [1.38, 8.72, 21.91], [0.66, 10.95, 21.95], [-2.32, 6.21, 22.19], [-1.57, 10.76, 22.31], [-4.57, 6.44, 22.19], [-6.79, 6.84, 22.27], [-0.74, 1.95, 22.41], [-4.42, 12.76, 22.73], [-0.78, 8.67, 22.44], [-7.32, 5.37, 23.78], [-3.64, 7.61, 24.95], [2.03, 9.88, 24.98], [-5.11, 5.23, 24.0], [1.43, 11.76, 23.81], [-4.72, 16.02, 24.02], [-2.54, 3.28, 24.18], [-0.66, 11.82, 24.81], [-3.27, 13.9, 24.75], [4.24, 9.63, 23.99], [-3.54, 7.52, 37.78], [-2.53, 8.96, 35.53], [-1.82, 7.37, 34.36], [-3.55, 7.52, 33.21], [-2.54, 8.95, 30.95], [-3.57, 7.49, 28.7], [-1.84, 7.34, 27.52], [-2.64, 8.93, 26.41], [-6.29, 6.23, 37.78], [-5.28, 7.66, 35.53], [-4.57, 6.08, 34.36], [-6.3, 6.22, 33.21], [-5.29, 7.65, 30.95], [-6.32, 6.2, 28.64], [-4.58, 6.04, 27.49], [-5.24, 7.6, 26.41], [-0.49, 11.84, 37.78], [-5.58, 4.64, 35.53], [1.23, 11.69, 34.36], [-0.5, 11.83, 33.21], [-5.59, 4.63, 30.95], [-0.51, 11.81, 28.63], [1.21, 11.66, 27.44], [-5.65, 4.6, 26.3], [-3.23, 10.54, 37.78], [-2.23, 11.98, 35.53], [-1.52, 10.39, 34.36], [-3.25, 10.54, 33.21], [-2.24, 11.97, 30.95], [-3.26, 10.54, 28.67], [-1.54, 10.38, 27.47], [-2.19, 11.93, 26.28], [-5.98, 9.25, 37.78], [-4.97, 10.68, 35.53], [-4.26, 9.1, 34.36], [-5.99, 9.24, 33.21], [-4.98, 10.68, 30.95], [-6.02, 9.25, 28.65], [-4.3, 9.09, 27.55], [-5.0, 10.83, 26.41], [-8.73, 7.95, 37.78], [-7.72, 9.39, 35.53], [-7.01, 7.81, 34.36], [-8.74, 7.95, 33.21], [-7.73, 9.38, 30.95], [-8.71, 7.97, 28.7], [-7.03, 7.8, 27.48], [-7.71, 9.36, 26.21], [-2.93, 13.56, 37.78], [-8.03, 6.37, 35.53], [-1.21, 13.42, 34.36], [-2.94, 13.56, 33.21], [-8.04, 6.36, 30.95], [-2.94, 13.54, 28.68], [-1.24, 13.39, 27.46], [-8.16, 6.39, 26.41], [-5.68, 12.27, 37.78], [-4.67, 13.7, 35.53], [-3.96, 12.12, 34.36], [-5.69, 12.26, 33.21], [-4.68, 13.7, 30.95], [-5.69, 12.29, 28.71], [-3.95, 12.15, 27.51], [-4.66, 13.69, 26.32], [-8.42, 10.97, 37.78], [-7.42, 12.41, 35.53], [-6.7, 10.83, 34.36], [-8.44, 10.97, 33.21], [-7.43, 12.4, 30.95], [-8.4, 10.98, 28.67], [-6.71, 10.84, 27.5], [-7.34, 12.55, 26.45], [-11.17, 9.68, 37.78], [-10.16, 11.12, 35.53], [-9.45, 9.53, 34.36], [-11.18, 9.67, 33.21], [-10.17, 11.11, 30.95], [-11.15, 9.72, 28.74], [-9.4, 9.59, 27.54], [-10.14, 11.14, 26.22], [-5.37, 15.29, 37.78], [-10.47, 8.1, 35.53], [-3.65, 15.14, 34.36], [-5.38, 15.28, 33.21], [-10.48, 8.09, 30.95], [-5.4, 15.29, 28.72], [-3.69, 15.14, 27.6], [-10.46, 8.17, 26.61], [-8.12, 14.0, 37.78], [-7.11, 15.43, 35.53], [-6.4, 13.85, 34.36], [-8.13, 13.99, 33.21], [-7.12, 15.42, 30.95], [-8.1, 14.01, 28.74], [-6.38, 13.92, 27.54], [-7.14, 15.5, 26.21], [1.34, 4.07, 37.78], [2.35, 5.51, 35.53], [-9.15, 12.55, 34.36], [1.33, 4.06, 33.21], [2.34, 5.5, 30.95], [1.35, 4.05, 28.7], [-9.12, 12.54, 27.56], [2.51, 5.55, 26.54], [-1.4, 2.78, 37.78], [-0.4, 4.21, 35.53], [0.31, 2.63, 34.36], [-1.42, 2.77, 33.21], [-0.41, 4.2, 30.95], [-1.42, 2.79, 28.69], [0.35, 2.66, 27.53], [-0.4, 4.26, 26.38], [4.39, 8.39, 37.78], [-0.7, 1.19, 35.53], [-6.09, 16.87, 34.36], [4.38, 8.38, 33.21], [-0.71, 1.18, 30.95], [4.37, 8.39, 28.73], [-6.11, 16.86, 27.61], [-0.63, 1.19, 26.56], [1.65, 7.09, 37.78], [2.65, 8.53, 35.53], [3.36, 6.94, 34.36], [1.63, 7.08, 33.21], [2.64, 8.52, 30.95], [1.63, 7.09, 28.73], [3.41, 6.99, 27.58], [2.57, 8.56, 26.43], [-1.1, 5.8, 37.78], [-0.09, 7.23, 35.53], [0.62, 5.65, 34.36], [-1.11, 5.79, 33.21], [-0.1, 7.22, 30.95], [-1.14, 5.77, 28.69], [0.64, 5.61, 27.58], [-0.05, 7.12, 26.44], [-3.85, 4.5, 37.78], [-2.84, 5.94, 35.53], [-2.13, 4.35, 34.36], [-3.86, 4.5, 33.21], [-2.85, 5.93, 30.95], [-3.87, 4.46, 28.63], [-2.13, 4.34, 27.46], [-2.86, 5.97, 26.36], [1.95, 10.11, 37.78], [-3.14, 2.92, 35.53], [3.67, 9.96, 34.36], [1.94, 10.1, 33.21], [-3.15, 2.91, 30.95], [1.9, 10.12, 28.68], [3.66, 9.96, 27.58], [-3.1, 2.82, 26.33], [-0.79, 8.82, 37.78], [0.21, 10.25, 35.53], [0.92, 8.67, 34.36], [-0.81, 8.81, 33.21], [0.2, 10.24, 30.95], [-0.84, 8.8, 28.66], [0.89, 8.65, 27.54], [0.19, 10.21, 26.26]], "relaxed_positions_A": [[0.85, 4.25, 7.02], [-7.9, 8.84, 7.21], [-8.38, 10.96, 7.09], [-5.56, 14.55, 7.24], [1.54, 2.22, 7.39], [4.6, 6.52, 7.42], [2.44, 6.97, 7.28], [-3.71, 10.58, 7.59], [-1.24, 4.16, 7.57], [-9.94, 8.65, 7.63], [1.72, 5.34, 8.74], [5.24, 7.82, 8.97], [-6.96, 9.44, 9.03], [-8.17, 13.85, 9.01], [-7.8, 11.62, 9.13], [-1.71, 7.25, 9.05], [-5.61, 12.01, 9.27], [2.08, 3.1, 9.31], [-0.47, 5.39, 9.27], [-4.74, 9.89, 9.38], [-0.73, 8.53, 10.69], [4.37, 6.62, 10.81], [2.05, 6.43, 10.76], [-0.46, 2.31, 10.95], [-1.51, 4.32, 11.02], [-7.63, 8.63, 11.04], [-5.63, 14.96, 11.09], [-8.16, 10.84, 11.25], [-10.47, 10.65, 11.25], [-5.36, 8.7, 11.35], [-1.33, 7.41, 12.65], [-5.63, 11.86, 12.73], [-8.16, 14.2, 12.74], [-0.47, 5.25, 12.81], [1.72, 5.67, 12.89], [-4.38, 9.99, 12.89], [2.05, 3.46, 12.97], [0.85, 7.83, 13.05], [-11.35, 9.44, 13.06], [-7.82, 12.01, 13.13], [3.9, 8.62, 14.44], [-4.77, 13.08, 14.52], [-2.32, 6.71, 14.53], [-8.43, 10.47, 14.67], [4.58, 6.47, 14.76], [1.53, 2.16, 14.76], [-0.73, 2.48, 14.85], [2.32, 6.24, 14.99], [1.72, 8.49, 15.0], [-6.95, 12.95, 15.08], [-4.38, 9.57, 16.39], [2.2, 3.51, 16.46], [-0.85, 5.11, 16.47], [-11.21, 9.49, 16.55], [-1.72, 7.27, 16.63], [-7.82, 11.59, 16.63], [0.47, 7.7, 16.7], [5.11, 7.37, 16.78], [-6.58, 9.72, 16.79], [1.33, 5.53, 16.87], [-6.83, 12.86, 18.18], [1.33, 2.3, 18.26], [-4.05, 10.74, 18.27], [2.58, 6.61, 18.41], [-7.63, 8.63, 18.5], [-1.53, 4.32, 18.5], [-8.68, 10.65, 18.58], [-2.05, 6.52, 18.73], [-7.43, 14.96, 18.74], [0.73, 4.4, 18.82], [-7.42, 11.74, 20.16], [0.53, 7.54, 20.23], [-11.24, 9.91, 20.23], [-6.57, 9.6, 20.18], [-4.41, 10.01, 20.41], [1.74, 5.63, 20.39], [5.16, 7.74, 20.48], [-5.16, 12.2, 20.6], [-8.31, 13.78, 20.48], [-1.71, 7.73, 20.56], [0.78, 4.44, 22.14], [-7.78, 8.87, 21.97], [-8.61, 11.04, 21.86], [-5.19, 14.8, 22.23], [1.5, 2.17, 22.43], [-7.52, 15.08, 22.2], [2.47, 6.8, 22.3], [-3.67, 10.63, 22.47], [-1.4, 4.15, 22.53], [-9.99, 8.69, 22.48], [1.92, 5.3, 23.88], [5.21, 7.69, 23.96], [-6.33, 10.21, 22.99], [-8.33, 13.9, 25.16], [-7.62, 11.69, 23.88], [-1.72, 7.58, 23.94], [-5.72, 12.45, 25.09], [2.33, 3.15, 24.29], [-1.17, 5.9, 25.23], [-4.64, 9.37, 23.97], [-2.2, 12.88, 7.02], [1.26, 8.84, 7.21], [0.77, 10.96, 7.09], [-2.51, 5.92, 7.24], [-1.51, 10.85, 7.39], [-4.55, 6.52, 7.42], [-6.71, 6.97, 7.28], [-0.66, 1.95, 7.59], [-4.29, 12.79, 7.57], [-0.79, 8.65, 7.63], [-7.43, 5.34, 8.74], [-3.91, 7.82, 8.97], [2.19, 9.44, 9.03], [-5.12, 5.22, 9.01], [1.35, 11.62, 9.13], [-4.76, 15.88, 9.05], [-2.56, 3.38, 9.27], [-0.97, 11.73, 9.31], [-3.52, 14.02, 9.27], [-1.69, 1.25, 9.38], [-9.89, 8.53, 10.69], [-4.78, 6.62, 10.81], [-7.1, 6.43, 10.76], [-3.51, 10.94, 10.95], [-4.56, 12.95, 11.02], [1.52, 8.63, 11.04], [-2.58, 6.33, 11.09], [1.0, 10.84, 11.25], [-1.32, 10.65, 11.25], [3.79, 8.7, 11.35], [-10.48, 7.41, 12.65], [-2.58, 3.23, 12.73], [-5.11, 5.57, 12.74], [-3.53, 13.88, 12.81], [-7.43, 5.67, 12.89], [-1.33, 1.36, 12.89], [-1.0, 12.09, 12.97], [-8.3, 7.83, 13.05], [-2.2, 9.44, 13.06], [-4.77, 3.38, 13.13], [-5.25, 8.62, 14.44], [-1.72, 4.45, 14.52], [-5.38, 15.34, 14.53], [0.73, 10.47, 14.67], [-4.58, 6.47, 14.76], [-1.53, 10.79, 14.76], [-3.78, 11.11, 14.85], [-6.83, 6.24, 14.99], [-7.43, 8.49, 15.0], [-3.9, 4.32, 15.08], [-1.33, 0.94, 16.39], [-0.85, 12.14, 16.46], [-3.9, 13.74, 16.47], [-2.05, 9.49, 16.55], [-4.77, 15.9, 16.63], [1.33, 11.59, 16.63], [-8.68, 7.7, 16.7], [-4.05, 7.37, 16.78], [2.58, 9.72, 16.79], [-1.72, 14.16, 16.87], [-3.78, 4.23, 18.18], [-1.72, 10.93, 18.26], [-1.0, 2.11, 18.27], [-6.58, 6.61, 18.41], [1.53, 8.63, 18.5], [-4.58, 12.95, 18.5], [0.47, 10.65, 18.58], [-5.11, 15.15, 18.73], [-4.38, 6.33, 18.74], [-2.32, 13.03, 18.82], [1.73, 11.71, 20.09], [-8.65, 7.56, 20.2], [-2.04, 9.96, 20.26], [2.57, 9.57, 20.23], [-1.31, 1.35, 20.39], [-7.46, 5.69, 20.37], [-4.0, 7.79, 20.35], [-2.2, 3.55, 20.56], [-5.26, 5.11, 20.52], [-10.82, 7.74, 20.57], [-2.22, 13.03, 22.14], [1.4, 8.72, 21.94], [0.75, 11.01, 22.0], [-2.26, 6.23, 22.19], [-1.52, 10.8, 22.24], [-4.54, 6.46, 22.13], [-6.74, 6.9, 22.21], [-0.75, 1.97, 22.44], [-4.44, 12.71, 22.65], [-0.77, 8.7, 22.4], [-7.26, 5.5, 23.85], [-3.58, 7.72, 25.22], [1.98, 10.11, 25.2], [-5.06, 5.33, 23.93], [1.42, 11.84, 23.9], [-4.84, 16.12, 23.97], [-2.52, 3.33, 24.22], [-0.54, 12.08, 25.05], [-3.03, 13.81, 25.1], [4.16, 9.69, 24.05], [-3.55, 7.71, 37.92], [-2.54, 9.14, 35.68], [-1.83, 7.56, 34.51], [-3.56, 7.7, 33.35], [-2.55, 9.13, 31.1], [-3.56, 7.7, 28.84], [-1.83, 7.56, 27.68], [-2.59, 9.14, 26.53], [-6.29, 6.41, 37.92], [-5.29, 7.85, 35.68], [-4.57, 6.26, 34.51], [-6.31, 6.41, 33.35], [-5.3, 7.84, 31.1], [-6.32, 6.4, 28.8], [-4.58, 6.26, 27.64], [-5.26, 7.83, 26.55], [-0.49, 12.02, 37.92], [-5.59, 4.83, 35.68], [1.22, 11.87, 34.51], [-0.51, 12.02, 33.35], [-5.6, 4.82, 31.1], [-0.5, 12.01, 28.78], [1.23, 11.87, 27.6], [-5.61, 4.8, 26.45], [-3.24, 10.73, 37.92], [-2.23, 12.16, 35.68], [-1.52, 10.58, 34.51], [-3.25, 10.72, 33.35], [-2.24, 12.16, 31.1], [-3.25, 10.75, 28.79], [-1.53, 10.59, 27.6], [-2.19, 12.2, 26.39], [-5.99, 9.43, 37.92], [-4.98, 10.87, 35.68], [-4.27, 9.29, 34.51], [-6.0, 9.43, 33.35], [-4.99, 10.86, 31.1], [-6.0, 9.45, 28.81], [-4.29, 9.3, 27.66], [-5.05, 10.99, 26.47], [-8.73, 8.14, 37.92], [-7.73, 9.57, 35.68], [-7.02, 7.99, 34.51], [-8.75, 8.13, 33.35], [-7.74, 9.57, 31.1], [-8.73, 8.15, 28.85], [-7.02, 8.0, 27.67], [-7.71, 9.54, 26.51], [-2.94, 13.75, 37.92], [-8.03, 6.55, 35.68], [-1.22, 13.6, 34.51], [-2.95, 13.74, 33.35], [-8.04, 6.55, 31.1], [-2.94, 13.73, 28.82], [-1.22, 13.6, 27.61], [-8.14, 6.58, 26.52], [-5.68, 12.45, 37.92], [-4.68, 13.89, 35.68], [-3.96, 12.31, 34.51], [-5.7, 12.45, 33.35], [-4.69, 13.88, 31.1], [-5.68, 12.48, 28.83], [-3.96, 12.33, 27.62], [-4.63, 13.87, 26.43], [-8.43, 11.16, 37.92], [-7.42, 12.6, 35.68], [-6.71, 11.01, 34.51], [-8.44, 11.15, 33.35], [-7.43, 12.59, 31.1], [-8.43, 11.17, 28.8], [-6.71, 11.03, 27.66], [-7.36, 12.73, 26.55], [-11.17, 9.87, 37.92], [-10.17, 11.3, 35.68], [-9.46, 9.72, 34.51], [-11.19, 9.86, 33.35], [-10.18, 11.29, 31.1], [-11.15, 9.91, 28.84], [-9.43, 9.77, 27.65], [-10.16, 11.34, 26.29], [-5.38, 15.48, 37.92], [-10.47, 8.28, 35.68], [-3.66, 15.33, 34.51], [-5.39, 15.47, 33.35], [-10.48, 8.27, 31.1], [-5.4, 15.46, 28.85], [-3.68, 15.32, 27.72], [-10.48, 8.31, 26.67], [-8.12, 14.18, 37.92], [-7.12, 15.62, 35.68], [-6.41, 14.03, 34.51], [-8.14, 14.17, 33.35], [-7.13, 15.61, 31.1], [-8.1, 14.2, 28.86], [-6.39, 14.09, 27.64], [-7.16, 15.65, 26.36], [1.34, 4.26, 37.92], [2.34, 5.69, 35.68], [-9.15, 12.74, 34.51], [1.32, 4.25, 33.35], [2.33, 5.68, 31.1], [1.34, 4.24, 28.82], [-9.14, 12.74, 27.68], [2.43, 5.73, 26.63], [-1.41, 2.96, 37.92], [-0.4, 4.4, 35.68], [0.31, 2.81, 34.51], [-1.42, 2.95, 33.35], [-0.41, 4.39, 31.1], [-1.4, 2.98, 28.8], [0.34, 2.84, 27.62], [-0.39, 4.51, 26.49], [4.39, 8.57, 37.92], [-0.71, 1.38, 35.68], [-6.1, 17.05, 34.51], [4.37, 8.56, 33.35], [-0.72, 1.37, 31.1], [4.37, 8.57, 28.85], [-6.11, 17.04, 27.73], [-0.61, 1.35, 26.62], [1.64, 7.28, 37.92], [2.65, 8.71, 35.68], [3.36, 7.13, 34.51], [1.63, 7.27, 33.35], [2.64, 8.7, 31.1], [1.63, 7.29, 28.85], [3.39, 7.15, 27.69], [2.58, 8.76, 26.55], [-1.11, 5.98, 37.92], [-0.1, 7.42, 35.68], [0.61, 5.83, 34.51], [-1.12, 5.97, 33.35], [-0.11, 7.41, 31.1], [-1.13, 5.97, 28.85], [0.62, 5.83, 27.73], [-0.08, 7.33, 26.53], [-3.85, 4.69, 37.92], [-2.84, 6.12, 35.68], [-2.13, 4.54, 34.51], [-3.87, 4.68, 33.35], [-2.85, 6.11, 31.1], [-3.86, 4.67, 28.77], [-2.12, 4.53, 27.62], [-2.81, 6.19, 26.5], [1.95, 10.3, 37.92], [-3.15, 3.1, 35.68], [3.66, 10.15, 34.51], [1.93, 10.29, 33.35], [-3.16, 3.09, 31.1], [1.92, 10.32, 28.82], [3.67, 10.15, 27.68], [-3.11, 3.01, 26.45], [-0.8, 9.0, 37.92], [0.21, 10.44, 35.68], [0.92, 8.85, 34.51], [-0.81, 9.0, 33.35], [0.2, 10.43, 31.1], [-0.82, 9.02, 28.81], [0.9, 8.85, 27.66], [0.19, 10.43, 26.43]], "largest_force_eV_per_A": 0.038}, "notes_on_the_results": {"warnings": ["The joined cell has rearranged, moving an atom of O in Dy₂O₃ by 1.4 Å, and another search could end elsewhere.", "The crystals have begun to react or mix, and the values include that. These atoms have lost at least half of their shortest bonds to their own crystal, and are bonded to the other: 2 O of Dy₂O₃ (from Dy to Ti)."]}, "run_times": ["structure search with the learned potential PET-MAD and D3 (360 atoms): 1,680 s on 16 vCPUs (AMD EPYC).", "r²SCAN+rVV10 potentials and edges of a bulk crystal in our DFT code (40 atoms): 9 s on 16 vCPUs (AMD EPYC).", "HSE06 band edges of a bulk crystal in our DFT code (40 atoms): 116 s on 60 vCPUs (AMD EPYC).", "r²SCAN+rVV10 relaxation of a slab in our DFT code, 10 runs (160 to 360 atoms): 166 to 4,246 s each on 16 vCPUs (AMD EPYC, Intel Xeon).", "r²SCAN+rVV10 single point of a slab in our DFT code, 3 runs (360 atoms): 480 to 581 s each on 60 vCPUs (AMD EPYC, Intel Xeon).", "r²SCAN+rVV10 single point of a slab in our DFT code, 4 runs (160 to 200 atoms): 196 to 250 s each on 16 vCPUs (AMD EPYC, Intel Xeon)."]}